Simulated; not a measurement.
{"subject": "a clean grain boundary", "material": "NiSi2 (fluorite)", "boundary": "Σ35 (513)[11-2] symmetric tilt boundary", "method": "Plane-wave PAW DFT in our DFT code, at 0 K, without vibrations or spin–orbit coupling. The cell is a periodic bicrystal of 78 atoms, with two equivalent boundaries about 12 Å apart. r²SCAN relaxed its atoms (to 0.01 eV/Å, from a shaken start in place of the program's test for saddles) and its third vector, with the other two held at r²SCAN's bulk lattice. The boundary's energy is the bicrystal's excess over the perfect crystal, on the same k-points in the plane. The work of separation is the energy to part one boundary into two faces in the same repeat, so it has no plastic work and no larger reconstruction. The faces are as the cut leaves them, and may keep part of the boundary. r²SCAN relaxed the faces on a coarser mesh, and their energy is on the bicrystal's. The values in PBEsol and RPBE are single points on r²SCAN's structures, scaled evenly to each method's own bulk volume. The bicrystal's mesh has 80 k-points, a Gaussian smearing of 0.15 eV is extrapolated to none, and the smooth cutoff's middle is 480 eV in r²SCAN, 450 eV in PBEsol and 450 eV in RPBE. The search for lower electronic states was on for these energies.", "search": "Potentials only proposed the structures. 2,256 trials, many with annealing, varied the grains' slide and the boundary's number of atoms, in repeats of up to 2 coincidence cells, at the crystal's own composition. Most ran on the learned potential NEP89, and the learned potential PET-MAD ranked the best. The first two searches, which were independent, ended on the same energy. r²SCAN relaxed 4 candidates, and this is the lowest that ended soundly, or the simplest within 0.003 J/m² plus 0.7% of it. The cut is the weakest that the potential found among 76 flat and wavy ones.", "lab_check": "Our energies of conducting compounds' boundaries have no lab check, as we found no usable measurement.", "our_tests": "These are of samples from all our crystals. Of 62 boundaries searched again, about three times as long and from other seeds, 4 fell by 3 to 5% in energy and no other by over 1%. In 30, grains 1.7 times as thick changed the energy by 1.3% on average (at most 6.5%), and the excess volume by 0.03 Å (10% of its mean). Relaxing 13 again, with no symmetry and the program's own tolerances and test for saddles, left 12 within 0.5%, while one grain of the other transformed. On six, VASP's r²SCAN was within 3% of our DFT code's in the work of separation, and in the energy within 4%, or 0.003 J/m² for a twin of 0.02.", "doubts": ["Its work of separation is an upper bound, as a larger repeat or a further search may find a weaker cut.", "Some of these results are doubtful; see the notes after them."], "geometry": {"relation": "The upper grain is the lower one turned by 180° about the boundary's normal.", "disorientation_deg": 34.0, "lower_grain's_directions": {"x": "[11-2]", "y": "[-5 13 4]"}, "r²SCAN_lattice_constants_A": [5.386, 5.386, 5.386], "in_series": ["symmetric tilt about [11-2], at 122.9° (the tilt angle, which is 0° on (1-10))"]}, "boundary_energy_J_m2": {"r²SCAN": 0.938, "PBEsol": 0.906, "RPBE": 0.768}, "r²SCAN_form": {"about": "A bond joins unlike atoms within 2.92 Å, so any between like atoms go uncounted. An atom is disturbed if its nearest shells, of twelve or more atoms, lie, as a root mean square, over a tenth of the shortest bond from their places in either grain. A hole's radius is the distance from its middle to the nearest nucleus. Counts are for one boundary.", "excess_volume_A3_per_A2": 0.23, "repeat_in_coincidence_cells": 1, "repeat's_area_A2": 42.9, "the_boundary's_plane_is": "no mirror or glide plane", "disturbed_atoms_per_nm2": 62.9, "net_bonds_missing_per_nm2": 14.0, "bonds_cut_in_separation_per_nm2": 16.3, "shortest_distances_A": {"bicrystal": {"Ni–Ni": 2.48, "Ni–Si": 2.19, "Si–Si": 2.31}, "bulk": {"Ni–Ni": 3.81, "Ni–Si": 2.33, "Si–Si": 2.69}}, "roomiest_hole's_radius_A": {"bicrystal": 2.33, "bulk": 2.33}}, "r²SCAN_sites": {"about": "The 12 most disturbed of the boundary's unlike sites, and then the bulk's.", "columns": ["element", "height_over_the_boundary_A", "in_each_repeat", "bonds", "shortest_bond_A", "mean_bond_A", "voronoi_volume_A3", "bader_charge_e"], "rows": [["Ni", 0.33, 1, 6, 2.19, 2.41, 13.1, -0.31], ["Si", 0.3, 1, 2, 2.27, 2.31, 14.5, 0.2], ["Si", 0.13, 1, 2, 2.29, 2.29, 15.3, 0.25], ["Ni", -0.79, 1, 7, 2.29, 2.33, 11.9, -0.76], ["Si", -0.6, 1, 3, 2.25, 2.3, 15.0, 0.36], ["Si", 0.99, 1, 3, 2.32, 2.33, 14.6, 0.31], ["Ni", 1.22, 1, 7, 2.23, 2.32, 12.2, -0.86], ["Si", -0.85, 1, 5, 2.34, 2.44, 14.4, 0.38], ["Ni", 2.25, 1, 7, 2.27, 2.31, 10.9, -0.94], ["Ni", -1.78, 1, 7, 2.27, 2.32, 11.6, -0.84], ["Si", -2.03, 1, 3, 2.29, 2.32, 14.3, 0.39], ["Si", -1.69, 1, 4, 2.19, 2.28, 14.0, 0.41], ["Ni", "bulk", null, 8, 2.33, 2.33, 11.0, -0.98], ["Si", "bulk", null, 4, 2.33, 2.33, 14.0, 0.49]]}, "r²SCAN_other_forms": [{"repeat_in_coincidence_cells": 1, "boundary_energy_J_m2": 0.96, "excess_volume_A3_per_A2": 0.21}, {"repeat_in_coincidence_cells": 1, "boundary_energy_J_m2": 0.993, "excess_volume_A3_per_A2": 0.25}], "r²SCAN_structure": {"about": "The relaxed bicrystal, in Cartesian Å. One boundary lies at z = 12.06, and the other at about 0.", "cell": [[6.597, 0.0, 0.0], [-1.099, 6.504, 0.0], [0.0, 0.0, 24.127]], "atoms": ["Si 2.65 6.16 0.13", "Si 3.18 2.25 0.30", "Ni 1.71 4.08 0.33", "Si 5.33 2.93 0.99", "Ni -0.04 0.95 1.22", "Si -0.22 5.28 1.35", "Si 2.03 1.17 2.03", "Ni 1.96 5.63 2.25", "Si 3.02 3.63 2.38", "Si 4.21 6.11 2.74", "Ni 5.25 4.02 3.04", "Si -0.20 1.99 3.23", "Si 0.84 4.38 3.79", "Ni 1.97 2.35 4.07", "Si 3.08 0.30 4.20", "Si 4.18 2.75 4.65", "Ni 5.28 0.71 4.83", "Si 5.26 5.17 5.05", "Si 0.84 1.08 5.60", "Ni 0.83 5.54 5.81", "Si 1.96 3.52 6.04", "Si 3.06 5.91 6.41", "Ni 4.18 3.89 6.68", "Si 5.27 1.85 6.86", "Si -0.25 4.30 7.46", "Ni 0.84 2.26 7.64", "Si 1.93 0.21 7.82", "Si 3.04 2.61 8.28", "Ni 4.17 0.53 8.38", "Si 4.18 5.02 8.74", "Si 6.30 1.03 9.26", "Ni -0.25 5.50 9.46", "Si 0.79 3.38 9.75", "Si 1.98 5.75 10.03", "Ni 3.07 3.75 10.29", "Si 4.07 1.61 10.37", "Si 5.18 4.35 11.22", "Ni 6.12 2.20 11.27", "Si 0.66 0.23 11.46", "Si 2.85 0.34 12.19", "Si 2.32 4.25 12.36", "Ni 3.79 2.42 12.39", "Si 0.17 3.58 13.06", "Ni 5.54 5.56 13.29", "Si 5.72 1.22 13.41", "Si 3.47 5.34 14.10", "Ni 3.53 0.87 14.32", "Si 2.47 2.87 14.44", "Si 1.29 0.39 14.80", "Ni 0.25 2.48 15.10", "Si 5.70 4.51 15.29", "Si 4.66 2.13 15.85", "Ni 3.52 4.15 16.13", "Si 2.42 6.21 16.26", "Si 1.32 3.75 16.71", "Ni 0.22 5.80 16.89", "Si 0.24 1.33 17.11", "Si 4.65 5.42 17.67", "Ni 4.67 0.97 17.87", "Si 3.54 2.98 18.11", "Si 2.44 0.60 18.48", "Ni 1.32 2.61 18.75", "Si 0.22 4.65 18.93", "Si 5.75 2.21 19.53", "Ni 4.66 4.25 19.71", "Si 3.56 6.30 19.88", "Si 2.45 3.90 20.35", "Ni 1.33 5.97 20.44", "Si 1.32 1.49 20.80", "Si -0.80 5.47 21.32", "Ni 5.75 1.00 21.52", "Si 4.71 3.12 21.82", "Si 3.52 0.76 22.10", "Ni 2.42 2.75 22.35", "Si 1.43 4.89 22.44", "Si 0.32 2.16 23.28", "Ni -0.62 4.30 23.34", "Si 4.84 6.28 23.53"]}, "notes_on_the_results": {"doubts": ["Few or none of the search's random starts led straight to this form, so a lower one may well exist."]}, "run_times": ["search for the boundary's low forms, on the learned potential NEP89 (in LAMMPS) and the learned potential PET-MAD, 4 runs: 968 to 1,240 s each on 16 vCPUs (AMD EPYC).", "r²SCAN relaxation of the bulk, in our DFT code (3 atoms): 19 s on 16 vCPUs (AMD EPYC).", "r²SCAN relaxation of one form of the boundary, with single points of it and of the perfect crystal, in our DFT code, 3 runs (78 atoms): 325 to 431 s each on 16 vCPUs (AMD EPYC).", "r²SCAN relaxation of one form of the boundary, with single points of it and of the perfect crystal, in our DFT code (168 atoms): 415 s on 32 vCPUs (AMD EPYC).", "r²SCAN single points of the bicrystal and the perfect crystal, in our DFT code, 3 runs (78 atoms): 493 to 547 s each on 16 vCPUs (AMD EPYC).", "search for the weakest cut, on the learned potential PET-MAD (78 atoms): 158 s on 16 vCPUs (AMD EPYC).", "r²SCAN relaxation and single point of the cleaved cell, in our DFT code (78 atoms): 707 s on 16 vCPUs (AMD EPYC).", "PBEsol relaxation of the bulk, in our DFT code (3 atoms): 17 s on 16 vCPUs (AMD EPYC).", "PBEsol single points of the bicrystal and the perfect crystal, in our DFT code (78 atoms): 270 s on 16 vCPUs (AMD EPYC).", "PBEsol single point of the cleaved cell, in our DFT code (78 atoms): 332 s on 16 vCPUs (AMD EPYC).", "RPBE relaxation of the bulk, in our DFT code (3 atoms): 24 s on 16 vCPUs (AMD EPYC).", "RPBE single points of the bicrystal and the perfect crystal, in our DFT code (78 atoms): 529 s on 16 vCPUs (AMD EPYC).", "RPBE single point of the cleaved cell, in our DFT code (78 atoms): 324 s on 16 vCPUs (AMD EPYC)."]}